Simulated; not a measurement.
{"formula": "Bi6ZrO8(PO4)2", "space_group": "C2", "property": "effective masses", "method": {"name": "r²SCAN without spin–orbit coupling or phonons, as the bare bands' conductivity masses, averaged over each edge's carriers at 300 K", "program": "The DFT code and BoltzTraP2 26.3.1"}, "notes": ["A carrier's mass is the harmonic mean over directions.", "The distance to the next band is the least at one k-point, among the states within 0.1 eV of the edge.", "Spin–orbit coupling on its heavy atoms can change the masses markedly.", "Coordinates of k are in the reciprocal axes of the conventional cell.", "The remaining notes are on the crystal's structure and ground state.", "With spin–orbit coupling a gap in r²SCAN is usually too narrow, so it needn't be nearer the real one than the gap without."], "caution": "Some of these results are doubtful; see the notes after them.", "values": {"electron_mass_mₑ": 0.57, "electron_masses_by_direction_mₑ": {"at 4° from the normal to the ab plane": 0.4, "along b": 0.42, "at 4° from a": 2.6}, "electron_density_of_states_mass_mₑ": 0.7, "effective_density_of_conduction_states_at_300_K_per_cm3": 1.5e+19, "conduction_bottom_at": "Γ", "distance_to_the_next_conduction_band_eV": 0.5, "hole_mass_mₑ": 3.2, "hole_masses_by_direction_mₑ": {"at 11° from the normal to the ab plane": 1.7, "at 11° from a": 4.7, "along b": 8.6}, "hole_density_of_states_mass_mₑ": 3.8, "effective_density_of_valence_states_at_300_K_per_cm3": 1.9e+20, "valence_top_at": "Γ", "distance_to_the_next_valence_band_eV": 0.1}, "structure": {"cell": {"a": 15.544, "b": 5.476, "c": 11.421, "beta": 132.69}, "sites": [["Bi", "4c", 0.0088, 0, 0.35], ["Bi", "4c", 0.1649, 0.4969, 0.6778], ["Bi", "4c", 0.1795, 0.5591, 0.0169], ["Zr", "2a", 0, 0.9924, 0], ["P", "4c", 0.1341, 0.4889, 0.2798], ["O", "2b", 0, 0.2511, 0.5], ["O", "2b", 0, 0.7656, 0.5], ["O", "4c", 0.0508, 0.7039, 0.1678], ["O", "4c", 0.0708, 0.2521, 0.175], ["O", "4c", 0.1402, 0.474, 0.4174], ["O", "4c", 0.1463, 0.7383, 0.8187], ["O", "4c", 0.1473, 0.232, 0.8144], ["O", "4c", 0.153, 0.9319, 0.0577], ["O", "4c", 0.2501, 0.5139, 0.3198]], "relaxed_in": "r²SCAN", "starting_structure": "a guess, made by putting other elements into another crystal's structure, and relaxing or resizing it with learned potentials"}, "ground_state": {"method": "r²SCAN", "program": "dft", "energy_above_hull_meV_per_atom": 0, "magnetic_order": "none"}, "notes_on_the_results": {"notes": ["With spin–orbit coupling the conduction bottom is at a point near k = (0.92, 0, −0.5), so the electrons' masses may differ from these.", "The remaining notes are on the crystal's structure and ground state.", "Without spin–orbit coupling, a wide gap in r²SCAN of an oxide of Bi is typically within about 10% of the measured edge of absorption."], "on_the_method": {"known_error": "We have no test on bands as narrow as its holes', whose masses depend strongly on the functional, and whose real carriers often hop as small polarons."}}, "run_times": {"this_property": ["r²SCAN single point with band energies, 6 runs (25 atoms, 24 k-points): from 22 s (bands at 50 k-points) to 78 s (bands at 320 k-points) on 16 vCPUs (AMD EPYC), summing to 5.5 min.", "BoltzTraP2, band interpolation and Boltzmann transport (25 atoms, 5 bands, 659 irreducible k-points): 25 s on 4 vCPUs (AMD EPYC).", "Together these used 90 vCPU-minutes."]}}